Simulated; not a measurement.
{"series": "Paramagnetic pairs with B on a site of Al in wurtzite AlN, at the charge +2", "what_changes": "its partner (a small v is a vacancy)", "about": "These values are gathered from the members' own records, and the series may have further members that aren't given here. A pair of members is compared in the methods that have both. The methods disagree on it if two put it in opposite orders, each by more than any stated margin, and it's otherwise too close to tell if one is within that margin. Signs are counted likewise. A percentage is null where the mean size is within the margin. Agreement between methods doesn't show that they're right.", "quantities": [{"quantity": "the principal hyperfine coupling of ²⁷Al, for the shell and along the axis where it's largest in HSE06, in MHz", "methods_and_checks": ["These are calculated by DFT in VASP, in HSE06, a dielectric-dependent PBE0, r²SCAN and PBEsol, all at HSE06's static structure, with no spin–orbit coupling. Even in the hybrids, a small isotropic part can be off by tens of per cent or more for that reason, as each record's tests on radicals show. Each cell has one k-point. For the same spin density a coupling goes as 1/S. Against measured couplings, HSE06's median error in size was 7% for nuclei other than transition-metal guests' own, which passed our check, and 39% for those, which missed it: d³ and d⁵ ions were too small, and the d⁷ and d⁸ ions of Co, Ni and Cu too large."], "members": [{"member": "C_N, S = 1/2", "HSE06": 40.4, "DD-PBE0": 40.7, "r²SCAN": 42.7, "PBEsol": 43.5}, {"member": "N_i, S = 1/2", "HSE06": 48.2, "DD-PBE0": 48.8, "r²SCAN": 51.3, "PBEsol": 52.3}, {"member": "v_N, S = 1/2", "HSE06": 130.0, "DD-PBE0": 129.0, "r²SCAN": 146.0, "PBEsol": 139.0}], "agreement": {"margin": 1.0, "all methods": {"on_each_member's_sign": {"agree": 3, "disagree": 0}, "on_each_pair's_order": {"agree": 3, "disagree": 0}}, "DD-PBE0 against HSE06": {"on_each_member's_sign": {"agree": 3, "disagree": 0}, "on_each_pair's_order": {"agree": 3, "disagree": 0}, "mean_difference": -0.0333, "mean_absolute_difference_as_percent_of_the_mean_size": 0.9, "mean_absolute_difference_in_changes_between_members_as_percent_of_their_mean_size": 1.8}, "r²SCAN against HSE06": {"on_each_member's_sign": {"agree": 3, "disagree": 0}, "on_each_pair's_order": {"agree": 3, "disagree": 0}, "mean_difference": 7.13, "mean_absolute_difference_as_percent_of_the_mean_size": 9.8, "mean_absolute_difference_in_changes_between_members_as_percent_of_their_mean_size": 15.3}, "PBEsol against HSE06": {"on_each_member's_sign": {"agree": 3, "disagree": 0}, "on_each_pair's_order": {"agree": 3, "disagree": 0}, "mean_difference": 5.4, "mean_absolute_difference_as_percent_of_the_mean_size": 7.4, "mean_absolute_difference_in_changes_between_members_as_percent_of_their_mean_size": 6.6}}}, {"quantity": "the principal hyperfine coupling of ¹⁴N, for the shell and along the axis where it's largest in HSE06, in MHz", "methods_and_checks": ["These are calculated by DFT in VASP, in HSE06, a dielectric-dependent PBE0, r²SCAN and PBEsol, all at HSE06's static structure, with no spin–orbit coupling. Even in the hybrids, a small isotropic part can be off by tens of per cent or more for that reason, as each record's tests on radicals show. Each cell has one k-point. For the same spin density a coupling goes as 1/S. Against measured couplings, HSE06's median error in size was 7% for nuclei other than transition-metal guests' own, which passed our check, and 39% for those, which missed it: d³ and d⁵ ions were too small, and the d⁷ and d⁸ ions of Co, Ni and Cu too large."], "members": [{"member": "C_N, S = 1/2", "HSE06": 8.72, "DD-PBE0": 8.59, "r²SCAN": 12.9, "PBEsol": 8.22}, {"member": "N_i, S = 1/2", "HSE06": 110.0, "DD-PBE0": 108.0, "r²SCAN": 122.0, "PBEsol": 80.9}, {"member": "v_N, S = 1/2", "HSE06": 9.8, "DD-PBE0": 9.77, "r²SCAN": 10.9, "PBEsol": 8.8}], "agreement": {"margin": 1.0, "all methods": {"on_each_member's_sign": {"agree": 3, "disagree": 0}, "on_each_pair's_order": {"agree": 2, "disagree": 1}}, "DD-PBE0 against HSE06": {"on_each_member's_sign": {"agree": 3, "disagree": 0}, "on_each_pair's_order": {"agree": 3, "disagree": 0}, "mean_difference": -0.72, "mean_absolute_difference_as_percent_of_the_mean_size": 1.7, "mean_absolute_difference_in_changes_between_members_as_percent_of_their_mean_size": 1.9}, "r²SCAN against HSE06": {"on_each_member's_sign": {"agree": 3, "disagree": 0}, "on_each_pair's_order": {"agree": 2, "disagree": 1}, "mean_difference": 5.76, "mean_absolute_difference_as_percent_of_the_mean_size": 13.4, "mean_absolute_difference_in_changes_between_members_as_percent_of_their_mean_size": 10.8}, "PBEsol against HSE06": {"on_each_member's_sign": {"agree": 3, "disagree": 0}, "on_each_pair's_order": {"agree": 2, "disagree": 0, "too_close_to_tell": 1}, "mean_difference": -10.2, "mean_absolute_difference_as_percent_of_the_mean_size": 23.8, "mean_absolute_difference_in_changes_between_members_as_percent_of_their_mean_size": 28.2}}}]}